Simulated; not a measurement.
{"reaction": "Cu(iPr-amd) + SiHCl3 → Cu(SiCl3) + HiPr-amd", "what": "Silylation in the gas: the SiCl3 of SiHCl3 takes the place of iPr-amd on Cu, and that leaves with its H.", "abbreviations": {"HiPr-amd": "N,N'-diisopropylacetamidine, C8H18N2", "iPr-amd": "N,N'-diisopropylacetamidinate, C8H17N2"}, "about": "One reaction of two uncharged molecules in the gas. The first is a precursor for atomic layer or chemical vapour deposition, a fragment of one or the product of its earlier exchanges, and the other a co-reactant, etchant, by-product or radical that it may meet. Such reactions run where doses overlap, and are only analogues of those on a surface. The reaction was listed by rule, so the same pair may react faster in another way, and its molecules may never have been made. Each is taken as a monomer, though some, such as BH3 and many of Al's, dimerise. Formulas show which atoms are joined, and no multiple bonds.", "method": {"program": "PySCF 2.15.1, in Gaussian basis sets with density fitting. Elements beyond Kr have scalar-relativistic core potentials, and lighter ones no relativity.", "search": "The learned potential OrbMol-v2 searched each molecule's shapes, conformers and spins. It sought the path from random guesses with the bonds half made, and by drawing the free molecules together, and followed each saddle down on both sides. Isomers of one complex are taken to interconvert freely.", "structures": "The lowest few forms of each molecule and the lowest path's saddles were relaxed in ωB97X-D3(BJ), in def2-TZVP with def2-SVP on C and H. So were that path's intermediates, and the reactants' complex and the deepest one where the potential binds them by over 34 kJ/mol, in one whole spin. That functional also gave the harmonic vibrations (by finite differences), the dipoles, the Mayer bond orders and the Hirshfeld charges, whose free atoms are spherical, spin-restricted Hartree–Fock ones.", "energies": "Single points on those structures in def2-TZVPD, with no counterpoise correction. ωB97M-V is the main method, and each molecule has the spin that is lowest in it. Open shells are unrestricted, and so is a singlet saddle, pair's complex or molecule with a partly filled d shell, where ωB97X-D3(BJ) finds that lower. Those states were tested for stability only in that functional, from which the others start. The d⁰ molecules of Cr, Ru and Os were tested too, unless a doubt says otherwise, but are taken as open shells only where all four functionals prefer that by 8 kJ/mol or more, since exact exchange favours it. Other singlet molecules are restricted and untested. r²SCAN has no exact exchange, and usually puts barriers too low. Spin–orbit coupling is left out, but for the levels of free O, OH and halogen atoms, which are from separate first-order PBE0 runs in our DFT code.", "thermal_terms": "Ideal gases at 1 bar, of rigid rotors with unscaled harmonic vibrations, each in one conformer. The entropy of modes under about 100 cm⁻¹ is damped by Grimme's formula. All the methods share these terms.", "rates": "Transition-state theory from the free reactants over each saddle, with Eckart's tunnelling. That is in series with their meeting, as hard spheres 5 Å across, and with the products' parting, by detailed balance with such a meeting (or for a single product, with its falling apart at kT/h). They're forward rates, in the limit of high pressure, with any complex in a steady state. An error of 10 kJ/mol changes one eightfold at 300 °C. The shared entropies' error can be tenfold too, and isn't in the spread."}, "known_errors": ["Against measurements on small molecules, ωB97M-V missed three of our five marks. Its reaction enthalpies are off by 7 kJ/mol on average (8%) in 27 cases with no transition metal, which passed, and by 20 (24%) in 14 with one, which missed. Its 16 rates of abstraction are off threefold on average, which passed. Its 12 other rates are off twentyfold, and their changes between like cases by 106%, which missed. The worst are its only two of transition metals: Ti(NMe2)4 with NH3 is ten million times too slow, for no known reason, and Fe(CO)4 with H2, which changes spin, 20,000 times too fast. Its 20 activation energies are off by 7 kJ/mol (42%), which missed. In that order CCSD(T), which lacks that Ti case, is off by 6%, 16%, elevenfold, eightfold and 21%. Four more cases have no calculated rate. Nearly all the rates are of silanes and germanes, and none is of Mo, W, Ru, Rh or Ir, nor of an exchange between centres, a silylation, an addition to an oxo or a transfer of O.", "In 47 random cases with a rate, most of them small, a separate search from other random starts gave one over ten times higher in 1 (2%), by 300,000 times, and over ten times lower in 2.", "DFT refines only the potential's lowest saddle for a stage, unless that fails. "], "molecules": {"Cu(iPr-amd)": {"spin": "singlet", "reacting_bonds": ["Cu–N 2.02 Å, order 0.49; summed over that group's 2 donor atoms, 0.97"], "charges_e": ["Cu +0.36"], "dipole_D": 0.46, "symmetry_number": 2}, "SiHCl3": {"spin": "singlet", "reacting_bonds": ["H–Si 1.47 Å, order 0.94"], "dipole_D": 0.83, "symmetry_number": 3}, "Cu(SiCl3)": {"spin": "singlet", "reacting_bonds": ["Cu–Si 2.23 Å, order 1.04"], "charges_e": ["Cu +0.30"], "dipole_D": 5.52, "symmetry_number": 3}, "HiPr-amd": {"spin": "singlet", "reacting_bonds": ["H–N 1.01 Å, order 0.98"], "dipole_D": 2.27, "symmetry_number": 1}}, "reaction_enthalpy_at_298_K_kJ_mol": {"ωB97M-V": -19.1, "PW6B95-D3(BJ)": -23.8, "PBE0-D3(BJ)": -28.6, "r²SCAN-D4": -20.4, "range": "9.5 kJ/mol, 41% of their mean size", "signs": "agree"}, "of_which_zero_point_kJ_mol": 9.1, "reaction_entropy_at_298_K_J_mol_K": 17.5, "ωB97M-V_reaction_free_energy_at_1_bar_kJ_mol": {"100 °C": -25.6, "200 °C": -27.3, "300 °C": -29.0, "400 °C": -30.6}, "paths": [{"whole_spin": "singlet", "tries": 244, "path": "The lowest found. A lower one may exist.", "stages": [{"imaginary_mode_cm-1": "787i", "enthalpy_over_the_free_reactants_at_298_K_kJ_mol": {"ωB97M-V": -31.4, "PW6B95-D3(BJ)": -42.3, "PBE0-D3(BJ)": -57.4, "r²SCAN-D4": -71.3, "range": "39.9 kJ/mol, 79% of their mean size", "signs": "agree"}, "of_which_zero_point_kJ_mol": -3.4, "entropy_at_298_K_J_mol_K": -183.6, "parting": ["Cu–N 1.88 Å, order 0.73", "H–Si 1.64 Å, order 0.79"], "forming": ["Cu–Si 2.64 Å, order 0.16", "H–N 1.52 Å, order 0.13"], "other_bonds_between_the_two": ["Cu–Cl 2.22 Å, order 0.55"], "charge_on_the_first_reactants_atoms_e": 0.11, "structure_Å": "Cu 0.00 0.00 0.00; C -3.74 -1.82 -0.28; H -4.12 -1.42 -1.24; H -3.95 -2.89 -0.26; H -4.32 -1.34 0.53; C -2.26 -1.52 -0.13; N -1.35 -2.45 0.01; C -1.68 -3.86 0.23; H -2.50 -4.19 -0.43; C -0.45 -4.71 -0.12; H -0.18 -4.61 -1.18; H -0.65 -5.77 0.08; H 0.42 -4.40 0.48; C -2.10 -4.09 1.69; H -2.99 -3.50 1.94; H -2.33 -5.15 1.87; H -1.29 -3.79 2.36; N -1.86 -0.24 -0.13; C -2.73 0.86 -0.55; H -3.77 0.65 -0.25; C -2.30 2.14 0.16; H -2.94 2.98 -0.11; H -1.26 2.40 -0.12; H -2.33 2.00 1.25; C -2.68 1.03 -2.07; H -3.33 1.86 -2.41; H -1.65 1.25 -2.39; H -2.99 0.11 -2.59; Cl 2.84 -3.08 -1.68; Si 1.31 -1.71 -1.51; H -0.07 -2.19 -0.77; Cl 2.20 -0.20 -0.22; Cl 1.19 -0.75 -3.32"}], "lowest_complexes_found": [{"what": "the products' complex", "enthalpy_over_the_free_reactants_at_298_K_kJ_mol": {"ωB97M-V": -204.4, "PW6B95-D3(BJ)": -206.9, "PBE0-D3(BJ)": -217.8, "r²SCAN-D4": -226.5, "range": "22.1 kJ/mol, 10% of their mean size", "signs": "agree"}, "entropy_at_298_K_J_mol_K": -166.5, "parting": ["Cu–N 1.96 Å, order 0.55", "H–Si 5.93 Å, order 0.00"], "forming": ["Cu–Si 2.23 Å, order 0.98", "H–N 1.01 Å, order 0.98"], "charge_on_the_first_reactants_atoms_e": 0.34}, {"what": "the reactants' complex", "enthalpy_over_the_free_reactants_at_298_K_kJ_mol": {"ωB97M-V": -82.1, "PW6B95-D3(BJ)": -85.1, "PBE0-D3(BJ)": -97.5, "r²SCAN-D4": -129.8, "range": "47.7 kJ/mol, 48% of their mean size", "signs": "agree"}, "entropy_at_298_K_J_mol_K": -174.8, "parting": ["Cu–N 1.97 Å, order 0.58; summed over that group's 2 donor atoms, 1.09", "H–Si 1.64 Å, order 0.45"], "forming": ["Cu–Si 2.28 Å, order 0.63", "H–N 3.15 Å, order 0.00"], "other_bonds_between_the_two": ["Cu–H 1.53 Å, order 0.46"], "charge_on_the_first_reactants_atoms_e": 0.08}]}], "rates": {"°C": [100, 200, 300, 400], "log10_rate_constant_cm3_per_molecule_and_s": {"ωB97M-V": [-11.7, -12.6, -13.1, -13.4], "PW6B95-D3(BJ)": [-10.3, -11.4, -12.1, -12.6], "PBE0-D3(BJ)": [-9.6, -9.9, -10.7, -11.4], "r²SCAN-D4": [-9.6, -9.6, -9.8, -10.4], "range": [2.1, 3.0, 3.3, 3.0]}, "ωB97M-V_log10_chance_per_collision": [-2.1, -3.0, -3.6, -3.9], "ωB97M-V_limited_at_300_°C_by": "a saddle", "ωB97M-V_tunnelling_factor_at_the_highest_saddle": [1.0, 1.0, 1.0, 1.0]}, "doubts": ["Some of these results are doubtful; see the notes after them."], "notes_on_the_results": {"doubts": ["Its highest saddle lies below the free reactants in electronic energy, where transition-state theory overstates the rate. No barrier was sought on the way into the complex before it.", "At 100 °C and 1 bar a complex's free energy in ωB97M-V is 116 kJ/mol under both the free reactants' and the products'. So once collisions have cooled it the pair can be held there, and the products may come far more slowly than this rate, which counts only free reactants."]}, "run_times": ["search over shapes, conformers and spins, with the learned potential OrbMol-v2, 2 runs (28 atoms): 116 to 158 s each on 16 vCPUs (AMD EPYC).", "ωB97X-D3(BJ) relaxations and vibrations, and single points in four functionals, in PySCF, 2 runs (5 to 28 atoms): 493 to 2,602 s each on 16 vCPUs (AMD EPYC, Intel Xeon).", "search over shapes, conformers and spins, with the learned potential OrbMol-v2, 2 runs (5 atoms): 15 to 16 s each on 4 vCPUs (AMD EPYC).", "ωB97X-D3(BJ) relaxations and vibrations, and single points in four functionals, in PySCF, 2 runs (5 to 28 atoms): 83 to 2,157 s each on 8 vCPUs (AMD EPYC, Intel Xeon).", "search for a reaction's path, with the learned potential OrbMol-v2, 2 runs (33 atoms): 1,239 to 1,755 s each on 16 vCPUs (AMD EPYC, Intel Xeon).", "ωB97X-D3(BJ) saddle search and vibrations, and single points in four functionals, in PySCF (33 atoms): 6,258 s on 32 vCPUs (Intel Xeon).", "ωB97X-D3(BJ) relaxation of a complex, its vibrations, and single points in four functionals, in PySCF, 2 runs (33 atoms): 5,337 to 6,201 s each on 32 vCPUs (AMD EPYC)."]}